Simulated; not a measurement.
{"property": "how strain changes a point defect's energies", "host": "zinc-blende ZnTe", "formula": "ZnTe", "defect": "an interstitial H paired with an interstitial H", "symbol": "H_i–H_i", "method": "Plane-wave PAW DFT, in a supercell of 256 sites with one k-point away from Γ, Gaussian smearing of 0.01 eV and no symmetry, at 0 K and without vibrations, dispersion or spin–orbit coupling. Each charge starts from its own lowest site, structure and spin, which a search of many sites, rebonded shapes and random moves had found in r²SCAN and HSE06, without strain and with an older build. HSE06 relaxed the atoms to 0.005 eV/Å without strain, and to 0.01 at each strain of the series. DD-r²SCAN and r²SCAN each moved the atoms again, without strain. Each method has its own lattice and elastic constants, and its cutoff's middle is 510 eV in HSE06, 570 eV in DD-r²SCAN and 570 eV in r²SCAN. DD-r²SCAN is a dielectric-dependent global hybrid on r²SCAN, whose 12.7% of exact exchange is the inverse of r²SCAN's optical permittivity. G₀W₀ gives only the slope of the host's gap, on r²SCAN's orbitals and lattice and among 6×6×6 k-points. Each relaxed cell was searched for lower electronic states. A strained one starts from the unstrained structure and magnetic order, so another form may come lower under strain. Dipoles come from the stress less the perfect supercell's, averaged over the defect's own symmetry.", "known_error": "Against measurements, and as a share of their mean size, HSE06 missed the volumes of 12 dopants in Si, Ge, GaAs and diamond by 20% on average, the pressure shifts of 16 levels in Si, Ge, GaAs and InP by 19%, and the traceless dipoles of 6 defects in Si and diamond by 26%, with every clear sign right. Most of those levels' shifts are largely the band's own. No other host was checked, and so no oxide or nitride.", "definitions": "Strain and stress are positive in tension. The conventional cell's a lies along x and its b in the plane of x and y, and tensors are listed as xx, yy, zz, yz, xz and xy. The elastic dipole is minus the formation energy's slope in the strain, with the atoms' chemical potentials fixed. The relaxation volume is that energy's slope in the pressure, where 1 Å³ is 6.24 meV/GPa. It's the crystal's change of volume at a fixed number of sites. An atom's listed neighbours are only its nearest, and may leave out bonds that are over about a tenth longer. Under biaxial strain the crystal is a film on the named plane with a free face, and under uniaxial stress a bar along the named direction with free sides, both by linear elasticity. Slopes are for the printed orientation under each equivalent plane or direction. The series takes at each sign the one that lowers the energy most, as if the defect could turn.", "notes": [], "host_crystal": {"space_group": "F-43m", "a_b_c_Å": {"HSE06": [6.146, 6.146, 6.146], "DD-r²SCAN": [6.111, 6.111, 6.111], "r²SCAN": [6.114, 6.114, 6.114]}, "volume_per_atom_Å3": {"HSE06": 29.02, "DD-r²SCAN": 28.53, "r²SCAN": 28.57}, "bulk_modulus_GPa": {"HSE06": 48, "DD-r²SCAN": 51, "r²SCAN": 50}, "elastic_constants_in_HSE06_GPa": {"C11": 69, "C12": 37, "C44": 32}, "band_gap_eV": {"HSE06": 2.16, "DD-r²SCAN": 2.5, "r²SCAN": 1.8}, "gap_under_pressure_meV_per_GPa": {"HSE06": 109.3, "DD-r²SCAN": 105.5, "r²SCAN": 100.9, "G₀W₀": 112.7}}, "states": [{"charge": 0, "net_spin_μB": 0, "structure_in_HSE06": {"point_group_within_0.04_Å": "-42m", "in_words": "One H lies between the sites, with 1 H at 0.75 Å, 2 Zn at 2.51 Å, 1 Te at 2.72 Å and 2 Zn at 2.93 Å. A second has the same distances.", "nearest_atoms_Å": ["H 0.37 0.00 0.00", "H -0.37 0.00 0.00", "Zn -1.55 -1.56 -1.56", "Zn 1.55 1.56 -1.56", "Zn 1.55 -1.56 1.56", "Zn -1.55 1.56 1.56", "Te -3.09 0.00 0.00", "Te 3.09 0.00 0.00"]}, "Bader_charges_and_volumes_in_HSE06": "H -0.05 e and 5.2 Å³; H -0.05 e and 5.2 Å³; the perfect host's Te -0.64 e and 41.0 Å³; the perfect host's Zn +0.64 e and 17.0 Å³", "elastic_dipole_eV": {"HSE06": [1.6, 1.9, 1.9, 0.0, 0.0, 0.0], "DD-r²SCAN": [1.8, 2.1, 2.1, 0.0, 0.0, 0.0], "r²SCAN": [1.8, 2.1, 2.1, 0.0, 0.0, 0.0]}, "relaxation_volume_Å3": {"HSE06": 6.2, "DD-r²SCAN": 6.4, "r²SCAN": 6.5}, "slopes_of_the_formation_energy": {"meV_per_%_of_biaxial_strain": {"(0 0 1), (0 1 0)": {"HSE06": -15, "DD-r²SCAN": -16, "r²SCAN": -16}, "(1 0 0)": {"HSE06": -22, "DD-r²SCAN": -23, "r²SCAN": -23}}, "meV_per_%_of_strain_under_uniaxial_stress": {"[1 1 0], [1 -1 0], [1 0 -1], [1 0 1]": {"HSE06": -7, "DD-r²SCAN": -8, "r²SCAN": -8}, "[0 1 1], [0 1 -1]": {"HSE06": -11, "DD-r²SCAN": -11, "r²SCAN": -11}}}}], "agreement_of_the_methods": "Each of the defect's volumes and slopes has 3 methods. Of the 5 that aren't close to zero, they agree on every sign, and their range is a median 6% of the largest size.", "series_in_HSE06": {"hydrostatic_pressure": {"volume_change_%": [-1.5, 0.0, 1.5], "pressure_GPa": [0.74, 0.0, -0.69], "band_gap_eV": [2.236, 2.157, 2.08], "charge_0": {"change_in_formation_energy_meV": [28, 0, -27], "mean_distance_from_H_to_its_1_nearest_H_Å": [0.747, 0.748, 0.748]}}, "biaxial_strain_on_(0 0 1)_unless_another_is_named": {"strain_%": [-2.0, -1.0, 0.0, 1.0, 2.0], "stress_GPa": [-1.42, -0.68, 0.0, 0.64, 1.24], "volume_change_per_unit_strain": 0.93, "band_gap_eV": [2.188, 2.176, 2.157, 2.056, 1.958], "charge_0": {"plane": ["(0 0 1)", "(0 0 1)", null, "(1 0 0)", "(1 0 0)"], "change_in_formation_energy_meV": [38, 17, 0, -19, -34], "mean_distance_from_H_to_its_1_nearest_H_Å": [0.748, 0.748, 0.748, 0.748, 0.749]}}, "uniaxial_stress_along_[1 1 0]_unless_another_is_named": {"strain_%": [-1.0, 0.0, 1.0], "stress_GPa": [-0.67, 0.0, 0.64], "volume_change_per_unit_strain": 0.46, "band_gap_eV": [2.131, 2.157, 2.107], "charge_0": {"direction": ["[1 1 0]", null, "[0 1 1]"], "change_in_formation_energy_meV": [8, 0, -10], "mean_distance_from_H_to_its_1_nearest_H_Å": [0.748, 0.748, 0.748]}}}, "run_times": ["HSE06 relaxation and search for lower states of the perfect supercell, in the DFT code (256 atoms): 156 s on one H200.", "HSE06 relaxation and search for lower states, in the DFT code (258 atoms): 161 s on one H200.", "HSE06 relaxations and searches for lower states under strain of the perfect supercell, in the DFT code, 5 runs (256 atoms): 285 to 561 s each on one H200.", "HSE06 relaxations and searches for lower states under strain, in the DFT code (258 atoms): 1,195 s on one H200.", "DD-r²SCAN relaxation and search for lower states of the perfect supercell, in the DFT code (256 atoms): 215 s on one H200.", "DD-r²SCAN relaxation and search for lower states, in the DFT code (258 atoms): 216 s on one H200.", "r²SCAN relaxation and search for lower states of the perfect supercell, in the DFT code (256 atoms): 479 s on 32 vCPUs (AMD EPYC).", "r²SCAN relaxation and search for lower states, in the DFT code (258 atoms): 402 s on 32 vCPUs (AMD EPYC)."]}